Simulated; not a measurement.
{"series": "Wet etching by ClO⁻, as an oxidant, with 3 further water molecules: Si–H, with SiH₃ or GeH₃ on the centre", "what_changes": "the number of GeH₃ groups on the centre", "about": "These values are gathered from the members' own records, and the series may have further members that aren't given here. A pair of members is compared in the methods that have both. The methods disagree on it if two put it in opposite orders, each by more than any stated margin, and it's otherwise too close to tell if one is within that margin. Signs are counted likewise. A percentage is null where the mean size is within the margin. Agreement between methods doesn't show that they're right.", "quantities": [{"quantity": "the free-energy barrier at 25 °C, in kJ/mol, as the largest rise from the separate reactants, their complex or an intermediate", "methods_and_checks": ["Each cluster is a free molecule, whose name gives the bond that breaks after a dash, or as atoms 1 and 2 of its SMILES, and one step's rate isn't a film's etch rate. The functionals' values are def2-TZVPD single points by PySCF 2.15.1, in SMD water unless another continuum is named, on B3LYP-D4's structures, which a learned potential proposed, and with B3LYP-D4's vibrations. Any CCSD(T) is Psi4 1.11's DLPNO, with MP2's correction to the basis limit and ωB97M-V's solvation. The separate reactants are the cluster alone, and the etchant with its waters, each at 1 mol/L but for water, which is pure. Every method's barrier is along the path whose top is the lowest found by ωB97M-V, though it may start from a minimum beside that path, and every method's highest free energy is on that same path, which needn't be the lowest by the other methods. These calculations missed their check against measurements. ωB97M-V's barriers are 13 kJ/mol (17%) off on average for molecules in water, and order 49 of 53 clearly different pairs rightly, but its differences are about as far off as the measured ones are large. Against films' etch rates it's 27 kJ/mol (30%) off for Si, Ge and their compounds, and 44 (54%) too low for metals' oxides. It orders only 24 of 35 clear pairs of films rightly, and wrongly makes nitride faster than silica in dilute HF, and Ge slower than Si in H₂O₂.", "The products' complex is the lowest oxidised form that was found, which may lie further steps beyond the last saddle.", "The search sought only the transfer of the oxidant's O, and not of its Cl, which may be much faster."], "members": [{"member": "Si(SiH₃)₃–H", "note": "Oxidation in several steps.", "ωB97M-V": 98.1, "PBE0-D3(BJ)": 78.4, "LC-ωPBE-D3(BJ)": 124.6, "CCSD(T)": 92.5, "ωB97M-V in C-PCM": 96.7}, {"member": "Si(GeH₃)₃–H", "note": "Oxidation in several steps.", "ωB97M-V": 100.2, "PBE0-D3(BJ)": 79.1, "r²SCAN-D4": 50.8, "LC-ωPBE-D3(BJ)": 128.1, "ωB97M-V in C-PCM": 92.3}]}, {"quantity": "the path's highest free energy above the separate reactants at 25 °C, in kJ/mol", "methods_and_checks": ["Each cluster is a free molecule, whose name gives the bond that breaks after a dash, or as atoms 1 and 2 of its SMILES, and one step's rate isn't a film's etch rate. The functionals' values are def2-TZVPD single points by PySCF 2.15.1, in SMD water unless another continuum is named, on B3LYP-D4's structures, which a learned potential proposed, and with B3LYP-D4's vibrations. Any CCSD(T) is Psi4 1.11's DLPNO, with MP2's correction to the basis limit and ωB97M-V's solvation. The separate reactants are the cluster alone, and the etchant with its waters, each at 1 mol/L but for water, which is pure. Every method's barrier is along the path whose top is the lowest found by ωB97M-V, though it may start from a minimum beside that path, and every method's highest free energy is on that same path, which needn't be the lowest by the other methods. These calculations missed their check against measurements. ωB97M-V's barriers are 13 kJ/mol (17%) off on average for molecules in water, and order 49 of 53 clearly different pairs rightly, but its differences are about as far off as the measured ones are large. Against films' etch rates it's 27 kJ/mol (30%) off for Si, Ge and their compounds, and 44 (54%) too low for metals' oxides. It orders only 24 of 35 clear pairs of films rightly, and wrongly makes nitride faster than silica in dilute HF, and Ge slower than Si in H₂O₂.", "The products' complex is the lowest oxidised form that was found, which may lie further steps beyond the last saddle.", "The search sought only the transfer of the oxidant's O, and not of its Cl, which may be much faster."], "members": [{"member": "Si(SiH₃)₃–H", "ωB97M-V": 98.1, "PBE0-D3(BJ)": 78.4, "LC-ωPBE-D3(BJ)": 124.6, "CCSD(T)": 92.5, "ωB97M-V in C-PCM": 96.7}, {"member": "Si(GeH₃)₃–H", "ωB97M-V": 100.2, "PBE0-D3(BJ)": 79.1, "r²SCAN-D4": 50.8, "LC-ωPBE-D3(BJ)": 128.1, "ωB97M-V in C-PCM": 92.3}]}]}